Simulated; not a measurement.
{"formula": "Cs2RaZn3F12", "space_group": "R-3m", "property": "Bader charges", "method": {"name": "r²SCAN, with Bader's analysis of the density", "program": "our DFT code", "known_error": "In our tests on over 100 crystals, our DFT code's and VASP's mean charges of an element differed by 0.01 e in the median, and by about 0.3 e at most, in perchlorates, where our DFT code's match a calculation with all the electrons."}, "notes": ["A Bader charge is not an oxidation state: in a salt it's usually smaller, and in an alloy it also counts how the atoms share the space.", "Our own script averages the atoms' charges, and gives any maximum of the density on a bond between two like atoms of a non-metal or metalloid to those atoms.", "Electrons between the atoms, as in an electride, count as an atom's unless the density has a maximum there.", "The values leave out spin–orbit coupling.", "The remaining notes are on the crystal's structure and ground state.", "Nearly all the compounds of Ra from which the hull is built are copies of like elements' compounds, so a missing competing phase is likelier than usual.", "Without a U, r²SCAN can turn an insulating oxide or halide with moments into a metal.", "r²SCAN can give a metal moments that are too large, or that the real one lacks, and can choose the wrong order."], "caution": "The crystal's structure or ground state is in some doubt; see the notes after the results.", "structure": {"cell": {"a": 7.608, "c": 17.886}, "sites": [["Cs", "6c", 0, 0, 0.3933], ["Ra", "3a", 0, 0, 0], ["Zn", "9d", 0.5, 0, 0.5], ["F", "18h", 0.1243, 0.8757, 0.1467], ["F", "18h", 0.1434, 0.8566, 0.7302]], "relaxed_in": "r²SCAN", "starting_structure": "a guess, made by putting other elements into another crystal's structure, with its cell estimated from like compounds, by learned potentials and a fit to DFT's volumes"}, "values": {"mean_charges_e": {"Cs": 0.95, "Ra": 1.78, "Zn": 1.67, "F": -0.72}, "mean_basin_volumes_Å3": {"Cs": 35.4, "Ra": 26.2, "Zn": 7.7, "F": 14.9}}, "ground_state": {"method": "r²SCAN", "program": "our DFT code", "energy_above_hull_meV_per_atom": 11, "magnetic_order": "ferromagnetic", "kind_of_order_is_decided_in_this_method": false}, "notes_on_the_results": {"notes": ["The remaining notes are on the crystal's structure and ground state.", "The magnetic order is undecided, since the lowest states are too close to rank with confidence.", "The ground state's Fermi level lies about 0.3 eV below a gap of about 6.0 eV, with 2 holes between them for every 18 atoms."]}, "run_times": {"this_property": ["Our DFT code, r²SCAN single point with Bader charges (18 atoms, 400 k-points, spin-polarised): 1.8 min on 16 vCPUs (Intel Xeon)."]}}